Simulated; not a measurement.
{"material": "P4/nmm BiOCl(001) on Fm-3m Mg₂Si(111)", "family": "junctions of semiconductors and insulators", "design": {"substrate": "Mg2Si", "film": "BiOCl", "fit": 1}, "method": "One abrupt interface between two stoichiometric slabs in vacuum, at 0 K, with the film strained to the substrate. Indices are on the axes of each space group's standard setting. Each crystal was relaxed beforehand in r²SCAN+rVV10 in VASP. The learned potential PET-MAD ranked its faces and endings, and with D3 chose the arrangement, and but for magnetic metals and some other magnets set the film's thinning and inner displacements and each slab's far face, which DFT holds as they are. r²SCAN+rVV10 in our DFT code (PAW, 480 eV, dipole correction) relaxed up to 6 Å on each side of the interface, and the same atoms of each slab alone, for up to three pairs of endings. The values are those of the pair with the highest work of separation less the cost of its two cuts, which is the potential's less what the bare slabs gain in DFT. Band edges are those of the unstrained bulk crystals in HSE06, plus any spin–orbit shift, lined up by the atoms' potentials in each slab's middle, and followed to the interface along any field there. The spin–orbit shifts of BiOCl are HSE06's own, on that build. They're how far the whole zone's edges move, against the mean potential, when the coupling is turned on.", "check_against_measurements": {"summary": "The valence offsets were compared with published measurements on 103 pairs, whatever face was measured, and the conduction offsets on 40, many of them derived from measured gaps. They were 0.91 and 0.93 eV off (root mean square). Half of the valence offsets were within 0.38 eV, but 19 missed by over 1 eV, and the worst by 3.9 eV. Sorted afterwards, those with a face that is said to be made neutral by a partly filled plane, or with a warning of a field, did no better than predicting no change, and those with a gap of over 6 eV were about 1.2 eV off. The work and the dipole are unchecked. About a fifth of the library was added after this comparison: most of its magnets, ordered alloys and semimetals, every crystal of over 24 atoms, and those with Pr, Nd or a noble gas.", "properties": {"valence offset": {"bar": "missed, with a mean error in a change of 0.92 eV, against a bar of 0.35 and 1.76 for predicting no change", "least_change_taken_as_resolved": "0.95 eV"}, "conduction offset": {"bar": "missed, with a mean error in a change of 0.70 eV, against a bar of 0.35 and 1.42 for predicting no change", "least_change_taken_as_resolved": "0.95 eV"}}}, "known_limit": "Our DFT code often warns that a k-mesh, which is shifted off Γ, lacks the crystal's symmetry. For 107 bulk crystals with that warning, the HSE06 gaps were within 0.1 eV of VASP's. Its effect on the slabs is untested.", "warnings": ["Nothing tests how far the two crystals would react in time, or whether this interface could be grown. Other faces, endings or oxygen contents can give very different values."], "caution": "Some of these results are doubtful; see the notes after them.", "substrate": {"formula": "Mg2Si", "space_group": "Fm-3m", "lattice_lengths_A": [6.322, 6.322, 6.322], "face": "(111)", "cells_in_the_ending": 1, "outer_planes_before_relaxing": "Mg, Si at 0.9 Å, Mg at 1.8 Å", "on_the_relaxed_bare_face": "each element's outermost atom lies at a depth of 0.0 Å for Mg and 0.7 Å for Si", "hse06_gap_eV": 0.54, "r2scan_rvv10_gap_without_spin_orbit_coupling_eV": 0.4, "spin_orbit_coupling_included": false, "bare_ionisation_energy_eV": 3.41, "bare_electron_affinity_eV": 2.88}, "film": {"formula": "BiOCl", "space_group": "P4/nmm", "lattice_lengths_A": [3.893, 3.893, 7.352], "face": "(001)", "cells_in_the_ending": 1, "outer_planes_before_relaxing": "Cl, Bi at 1.3 Å, O₂ at 2.6 Å", "on_the_relaxed_bare_face": "each element's outermost atom lies at a depth of 0.0 Å for Cl, 1.4 Å for Bi and 2.7 Å for O", "note": "The lattice lengths are the unstrained crystal's, and the bare levels the strained film's.", "hse06_gap_eV": 3.24, "r2scan_rvv10_gap_without_spin_orbit_coupling_eV": 3.0, "spin_orbit_coupling_included": true, "bare_ionisation_energy_eV": 8.2, "bare_electron_affinity_eV": 4.95}, "fit": "6 cells of BiOCl(001) on 5 of Mg₂Si(111), with [010] along [1-21], in 86.5 Å² and 213 atoms; the film is strained by −0.6% and −4.3% in the plane and +3.6% along its normal", "values": {"valence_offset_eV": null, "conduction_offset_eV": null, "work_of_separation_J_per_m2": 0.43, "shortest_distance_across_A": 2.57, "interface_dipole_eV": null, "alignment": null}, "standard_errors": {"valence_offset_eV": null, "conduction_offset_eV": null, "interface_dipole_eV": null}, "definitions": {"valence_offset_eV": "The film's valence edge less the substrate's.", "conduction_offset_eV": "The film's conduction edge less the substrate's.", "work_of_separation_J_per_m2": "The energy to part the interface into two relaxed slabs, with the film still strained.", "shortest_distance_across_A": "The shortest distance between an atom of the substrate and one of the film.", "interface_dipole_eV": "How far joining raises the film's levels against the substrate's, from where a common vacuum level puts them.", "standard_errors": "Rough allowances for tied endings, a field in a slab, charge in r²SCAN's bands or a semimetal's gap on the k-mesh. They aren't statistical, and leave out the method's own error."}, "search": ["the learned potential PET-MAD, with D3's dispersion, relaxed 32 placings, and has a work of separation of 0.84 J/m² for this one", "Mg₂Si ends, before relaxing and in one cell of its face, in Mg, Si at 0.9 Å, Mg at 1.8 Å", "BiOCl ends, before relaxing and in one cell of its face, in Cl, Bi at 1.3 Å, O₂ at 2.6 Å"], "other_endings": [], "bonding": "shortest distance across 2.57 Å (Cl–Mg, the film's atom first); contacts within 1.17 times their covalent radii and 0.7 Å of both atoms' shortest: Cl–Mg 3.5 per nm² at 2.57–2.65 Å", "structure": {"cell_A": [[0.0, 7.743, 0.0], [-11.175, -3.871, 0.0], [0.0, 0.0, 60.48]], "symbols": "Mg Si Mg Mg Si Mg Mg Si Mg Mg Si Mg Mg Si Mg Mg Si Mg Mg Si Mg Mg Si Mg Mg Si Mg Mg Si Mg Mg Si Mg Mg Si Mg Mg Si Mg Mg Si Mg Mg Si Mg Mg Si Mg Mg Si Mg Mg Si Mg Mg Si Mg Mg Si Mg Mg Si Mg Mg Si Mg Mg Si Mg Mg Si Mg Mg Si Mg Mg Si Mg Mg Si Mg Mg Si Mg Mg Si Mg Mg Si Mg Mg Si Mg Mg Si Mg Mg Si Mg Mg Si Mg Mg Si Mg Cl Bi O O Bi Cl Cl Bi O O Bi Cl Cl Bi O O Bi Cl Cl Bi O O Bi Cl Cl Bi O O Bi Cl Cl Bi O O Bi Cl Cl Bi O O Bi Cl Cl Bi O O Bi Cl Cl Bi O O Bi Cl Cl Bi O O Bi Cl Cl Bi O O Bi Cl Cl Bi O O Bi Cl Cl Bi O O Bi Cl Cl Bi O O Bi Cl Cl Bi O O Bi Cl Cl Bi O O Bi Cl Cl Bi O O Bi Cl Cl Bi O O Bi Cl", "substrate_atoms": 105, "positions_from_the_learned_potential_A": [[-8.94, 2.58, 6.92], [-8.94, 0.0, 7.6], [-6.7, 1.29, 8.59], [-8.94, 0.0, 10.37], [-6.7, 1.29, 11.3], [-8.94, 2.58, 12.2], [-6.71, 1.29, 14.02], [-8.94, 2.58, 14.94], [-8.94, 0.0, 15.85], [-8.94, 2.58, 17.67], [-8.94, 0.0, 18.58], [-6.71, 1.29, 19.5], [-8.94, 0.0, 21.32], [-6.71, 1.29, 22.23], [-8.94, 2.58, 23.15], [-6.71, 1.29, 24.97], [-8.94, 2.58, 25.85], [-8.94, 0.0, 26.85], [-8.95, 2.57, 28.64], [-8.94, 0.02, 29.56], [-6.65, 1.32, 30.46], [-4.47, 2.58, 6.92], [-4.47, 0.0, 7.6], [-2.23, 1.29, 8.59], [-4.47, 0.0, 10.37], [-2.23, 1.29, 11.3], [-4.47, 2.58, 12.2], [-2.24, 1.29, 14.02], [-4.47, 2.58, 14.94], [-4.47, 0.0, 15.85], [-4.47, 2.58, 17.67], [-4.47, 0.0, 18.58], [-2.24, 1.29, 19.5], [-4.47, 0.0, 21.32], [-2.24, 1.29, 22.23], [-4.47, 2.58, 23.15], [-2.24, 1.29, 24.97], [-4.48, 2.58, 25.84], [-4.46, -0.0, 26.82], [-4.48, 2.59, 28.62], [-4.45, 0.01, 29.5], [-2.22, 1.31, 30.41], [-6.71, -1.29, 6.92], [-6.71, 3.87, 7.6], [-4.47, 5.16, 8.59], [-6.7, 3.87, 10.37], [-4.47, 5.16, 11.3], [-6.71, -1.29, 12.2], [-4.47, 5.16, 14.02], [-6.71, -1.29, 14.94], [-6.71, 3.87, 15.85], [-6.71, -1.29, 17.67], [-6.71, 3.87, 18.58], [-4.47, 5.16, 19.5], [-6.71, 3.87, 21.32], [-4.47, 5.16, 22.23], [-6.71, -1.29, 23.15], [-4.47, 5.16, 24.97], [-6.71, -1.29, 25.85], [-6.72, 3.87, 26.83], [-6.71, -1.27, 28.65], [-6.72, 3.87, 29.51], [-4.51, 5.18, 30.42], [-11.18, -1.29, 6.92], [-11.18, -3.87, 7.6], [-8.94, -2.58, 8.59], [-11.17, -3.87, 10.37], [-8.94, -2.58, 11.3], [-0.0, 2.58, 12.2], [-8.94, -2.58, 14.02], [0.0, 2.58, 14.94], [0.0, 0.0, 15.85], [0.0, 2.58, 17.67], [0.0, 0.0, 18.58], [-8.94, -2.58, 19.5], [0.0, 0.0, 21.32], [-8.94, -2.58, 22.23], [0.0, 2.58, 23.15], [-8.94, -2.58, 24.97], [-0.0, 2.58, 25.86], [-11.17, 3.87, 26.83], [-11.17, -1.26, 28.66], [-11.18, -3.87, 29.52], [-8.95, -2.57, 30.4], [-2.23, 6.45, 6.92], [-2.23, 3.87, 7.6], [-11.17, 1.29, 8.59], [-2.23, 3.87, 10.37], [-11.17, 1.29, 11.3], [-2.24, 6.45, 12.2], [-0.0, 5.16, 14.02], [-2.24, 6.45, 14.94], [-2.24, 3.87, 15.85], [-2.24, 6.45, 17.67], [-2.24, 3.87, 18.58], [-0.0, 5.16, 19.5], [-2.24, 3.87, 21.32], [0.0, 5.16, 22.23], [-2.24, 6.45, 23.15], [0.0, 5.16, 24.97], [-2.23, 6.45, 25.84], [-2.24, 3.87, 26.82], [-2.24, 6.46, 28.62], [-2.26, 3.88, 29.51], [-0.06, 5.2, 30.48], [-3.46, 3.46, 53.56], [-1.6, 5.39, 52.14], [-1.6, 3.46, 50.87], [-3.46, 5.39, 50.83], [-3.46, 3.46, 49.57], [-1.6, 5.39, 48.18], [-3.46, 3.46, 45.91], [-1.6, 5.39, 44.53], [-1.6, 3.46, 43.25], [-3.46, 5.39, 43.21], [-3.46, 3.46, 41.94], [-1.6, 5.39, 40.56], [-3.46, 3.46, 38.29], [-1.61, 5.4, 37.03], [-1.6, 3.46, 35.71], [-3.46, 5.39, 35.65], [-3.46, 3.46, 34.46], [-1.46, 5.41, 32.86], [-3.46, -0.41, 53.56], [-1.6, 1.52, 52.14], [-1.6, -0.41, 50.87], [-3.46, 1.52, 50.83], [-3.46, -0.41, 49.57], [-1.6, 1.52, 48.18], [-3.46, -0.42, 45.91], [-1.6, 1.52, 44.53], [-1.6, -0.42, 43.25], [-3.46, 1.52, 43.21], [-3.46, -0.42, 41.94], [-1.6, 1.52, 40.56], [-3.46, -0.42, 38.29], [-1.59, 1.52, 37.02], [-1.6, -0.42, 35.71], [-3.46, 1.52, 35.64], [-3.46, -0.42, 34.45], [-1.67, 1.5, 32.87], [-7.19, 3.46, 53.56], [-5.33, 5.39, 52.14], [-5.32, 3.46, 50.87], [-7.19, -2.35, 50.83], [-7.19, 3.46, 49.57], [-5.32, 5.39, 48.18], [-7.18, 3.46, 45.91], [-5.32, 5.39, 44.53], [-5.32, 3.46, 43.25], [-7.19, -2.35, 43.21], [-7.18, 3.46, 41.94], [-5.32, 5.39, 40.56], [-7.18, 3.46, 38.29], [-5.33, 5.39, 37.02], [-5.32, 3.46, 35.7], [-7.18, -2.35, 35.66], [-7.2, 3.44, 34.45], [-5.22, 5.38, 32.86], [-7.19, -0.41, 53.56], [-5.33, 1.52, 52.14], [-5.32, -0.41, 50.87], [-7.19, 1.52, 50.83], [-7.19, -0.41, 49.57], [-5.32, 1.52, 48.18], [-7.18, -0.42, 45.91], [-5.32, 1.52, 44.53], [-5.32, -0.42, 43.25], [-7.19, 1.52, 43.21], [-7.18, -0.42, 41.94], [-5.32, 1.52, 40.56], [-7.18, -0.42, 38.29], [-5.32, 1.53, 37.03], [-5.32, -0.41, 35.7], [-7.18, 1.52, 35.67], [-7.2, -0.4, 34.47], [-5.48, 1.52, 32.84], [-10.91, 3.46, 53.56], [-9.05, -2.35, 52.14], [-9.05, 3.46, 50.87], [-10.91, -2.35, 50.83], [-10.91, 3.46, 49.57], [-9.05, -2.35, 48.18], [-10.91, 3.46, 45.91], [-9.05, -2.35, 44.53], [-9.05, 3.46, 43.25], [-10.91, -2.35, 43.21], [-10.91, 3.46, 41.94], [-9.05, -2.35, 40.56], [-10.91, 3.46, 38.29], [-9.05, -2.35, 37.03], [-9.05, 3.46, 35.73], [-10.91, -2.34, 35.66], [-10.9, 3.44, 34.45], [-9.03, -2.38, 32.9], [-10.91, -0.41, 53.56], [-9.05, 1.52, 52.14], [-9.05, -0.41, 50.87], [-10.91, 1.52, 50.83], [-10.91, -0.41, 49.57], [-9.05, 1.52, 48.18], [-10.91, -0.42, 45.91], [-9.05, 1.52, 44.53], [-9.05, -0.42, 43.25], [-10.91, 1.52, 43.21], [-10.91, -0.42, 41.94], [-9.05, 1.52, 40.56], [-10.91, -0.42, 38.29], [-9.05, 1.53, 37.05], [-9.05, -0.41, 35.72], [-10.91, 1.52, 35.68], [-10.9, -0.4, 34.47], [-9.07, 1.57, 32.97]], "relaxed_positions_A": [[-8.94, 2.58, 6.92], [-8.94, 0.0, 7.6], [-6.7, 1.29, 8.59], [-8.94, 0.0, 10.37], [-6.7, 1.29, 11.3], [-8.94, 2.58, 12.2], [-6.71, 1.29, 14.02], [-8.94, 2.58, 14.94], [-8.94, 0.0, 15.85], [-8.94, 2.58, 17.67], [-8.94, 0.0, 18.58], [-6.71, 1.29, 19.5], [-8.94, 0.0, 21.32], [-6.71, 1.29, 22.23], [-8.94, 2.58, 23.15], [-6.71, 1.29, 24.97], [-8.94, 2.58, 25.87], [-8.94, 0.0, 26.83], [-8.93, 2.58, 28.63], [-8.93, 0.0, 29.58], [-6.66, 1.3, 30.37], [-4.47, 2.58, 6.92], [-4.47, 0.0, 7.6], [-2.23, 1.29, 8.59], [-4.47, 0.0, 10.37], [-2.23, 1.29, 11.3], [-4.47, 2.58, 12.2], [-2.24, 1.29, 14.02], [-4.47, 2.58, 14.94], [-4.47, 0.0, 15.85], [-4.47, 2.58, 17.67], [-4.47, 0.0, 18.58], [-2.24, 1.29, 19.5], [-4.47, 0.0, 21.32], [-2.24, 1.29, 22.23], [-4.47, 2.58, 23.15], [-2.24, 1.29, 24.97], [-4.47, 2.58, 25.87], [-4.46, -0.0, 26.82], [-4.46, 2.58, 28.63], [-4.44, -0.01, 29.56], [-2.21, 1.3, 30.38], [-6.71, -1.29, 6.92], [-6.71, 3.87, 7.6], [-4.47, 5.16, 8.59], [-6.7, 3.87, 10.37], [-4.47, 5.16, 11.3], [-6.71, -1.29, 12.2], [-4.47, 5.16, 14.02], [-6.71, -1.29, 14.94], [-6.71, 3.87, 15.85], [-6.71, -1.29, 17.67], [-6.71, 3.87, 18.58], [-4.47, 5.16, 19.5], [-6.71, 3.87, 21.32], [-4.47, 5.16, 22.23], [-6.71, -1.29, 23.15], [-4.47, 5.16, 24.97], [-6.7, -1.29, 25.88], [-6.71, 3.87, 26.83], [-6.7, -1.29, 28.64], [-6.71, 3.86, 29.57], [-4.5, 5.17, 30.38], [-11.18, -1.29, 6.92], [-11.18, -3.87, 7.6], [-8.94, -2.58, 8.59], [-11.17, -3.87, 10.37], [-8.94, -2.58, 11.3], [0.0, 2.58, 12.2], [-8.94, -2.58, 14.02], [0.0, 2.58, 14.94], [0.0, 0.0, 15.85], [0.0, 2.58, 17.67], [0.0, 0.0, 18.58], [-8.94, -2.58, 19.5], [0.0, 0.0, 21.32], [-8.94, -2.58, 22.23], [0.0, 2.58, 23.15], [-8.94, -2.58, 24.97], [-0.0, 2.58, 25.88], [-11.17, 3.87, 26.83], [-11.17, -1.3, 28.64], [-11.17, -3.88, 29.57], [-8.94, -2.58, 30.37], [-2.23, 6.45, 6.92], [-2.23, 3.87, 7.6], [-11.17, 1.29, 8.59], [-2.23, 3.87, 10.37], [-11.17, 1.29, 11.3], [-2.24, 6.45, 12.2], [0.0, 5.16, 14.02], [-2.24, 6.45, 14.94], [-2.24, 3.87, 15.85], [-2.24, 6.45, 17.67], [-2.24, 3.87, 18.58], [0.0, 5.16, 19.5], [-2.24, 3.87, 21.32], [0.0, 5.16, 22.23], [-2.24, 6.45, 23.15], [0.0, 5.16, 24.97], [-2.23, 6.45, 25.87], [-2.24, 3.87, 26.82], [-2.24, 6.45, 28.63], [-2.25, 3.87, 29.56], [-0.03, 5.17, 30.35], [-3.46, 3.49, 53.6], [-1.6, 5.42, 52.18], [-1.6, 3.49, 50.91], [-3.46, 5.43, 50.87], [-3.46, 3.49, 49.6], [-1.6, 5.42, 48.22], [-3.46, 3.49, 45.94], [-1.6, 5.43, 44.56], [-1.6, 3.49, 43.29], [-3.46, 5.42, 43.25], [-3.46, 3.49, 41.98], [-1.6, 5.42, 40.6], [-3.46, 3.49, 38.32], [-1.6, 5.43, 36.97], [-1.6, 3.49, 35.68], [-3.46, 5.43, 35.63], [-3.45, 3.5, 34.4], [-1.53, 5.45, 32.94], [-3.46, -0.38, 53.6], [-1.6, 1.55, 52.18], [-1.6, -0.38, 50.91], [-3.46, 1.56, 50.87], [-3.46, -0.38, 49.6], [-1.6, 1.55, 48.22], [-3.46, -0.38, 45.94], [-1.6, 1.55, 44.56], [-1.6, -0.38, 43.29], [-3.46, 1.55, 43.25], [-3.46, -0.38, 41.98], [-1.6, 1.55, 40.6], [-3.46, -0.38, 38.32], [-1.59, 1.55, 36.96], [-1.6, -0.38, 35.69], [-3.46, 1.56, 35.63], [-3.46, -0.38, 34.39], [-1.64, 1.54, 32.91], [-7.19, 3.49, 53.6], [-5.33, 5.42, 52.18], [-5.32, 3.49, 50.91], [-7.19, -2.32, 50.87], [-7.19, 3.49, 49.6], [-5.32, 5.42, 48.22], [-7.18, 3.49, 45.94], [-5.32, 5.43, 44.56], [-5.32, 3.49, 43.29], [-7.18, -2.32, 43.25], [-7.18, 3.49, 41.98], [-5.32, 5.42, 40.6], [-7.18, 3.49, 38.32], [-5.33, 5.42, 36.96], [-5.32, 3.49, 35.68], [-7.18, -2.31, 35.63], [-7.19, 3.48, 34.38], [-5.26, 5.42, 32.91], [-7.19, -0.38, 53.6], [-5.33, 1.55, 52.18], [-5.32, -0.38, 50.91], [-7.19, 1.56, 50.87], [-7.19, -0.38, 49.6], [-5.32, 1.55, 48.22], [-7.18, -0.38, 45.94], [-5.32, 1.55, 44.56], [-5.32, -0.38, 43.29], [-7.18, 1.55, 43.25], [-7.18, -0.38, 41.98], [-5.32, 1.55, 40.6], [-7.18, -0.38, 38.32], [-5.31, 1.56, 36.96], [-5.32, -0.38, 35.68], [-7.18, 1.56, 35.65], [-7.19, -0.36, 34.41], [-5.4, 1.57, 32.92], [-10.91, 3.49, 53.6], [-9.05, -2.32, 52.18], [-9.05, 3.49, 50.91], [-10.91, -2.32, 50.87], [-10.91, 3.49, 49.6], [-9.05, -2.32, 48.22], [-10.91, 3.49, 45.94], [-9.05, -2.32, 44.56], [-9.05, 3.49, 43.29], [-10.91, -2.32, 43.25], [-10.91, 3.49, 41.98], [-9.05, -2.32, 40.6], [-10.91, 3.49, 38.32], [-9.05, -2.32, 36.96], [-9.04, 3.49, 35.7], [-10.91, -2.31, 35.64], [-10.91, 3.47, 34.38], [-9.04, -2.33, 32.93], [-10.91, -0.38, 53.6], [-9.05, 1.55, 52.18], [-9.05, -0.38, 50.91], [-10.91, 1.56, 50.87], [-10.91, -0.38, 49.6], [-9.05, 1.55, 48.22], [-10.91, -0.38, 45.94], [-9.05, 1.55, 44.56], [-9.05, -0.38, 43.29], [-10.91, 1.55, 43.25], [-10.91, -0.38, 41.98], [-9.05, 1.55, 40.6], [-10.91, -0.38, 38.32], [-9.04, 1.56, 36.97], [-9.04, -0.38, 35.69], [-10.91, 1.56, 35.65], [-10.9, -0.36, 34.42], [-9.06, 1.61, 32.99]], "largest_force_eV_per_A": 0.023}, "notes_on_the_results": {"warnings": ["The slab of BiOCl carries a field. The values are less sure for that.", "The comparison with measurements had no search of the whole zone, and took every spin–orbit shift from r²SCAN, so it doesn't test how the edges of BiOCl are found here."], "why_null": "Values of valence_offset_eV, conduction_offset_eV, interface_dipole_eV and alignment that aren't known to be sound are left out."}, "run_times": ["structure search with the learned potential PET-MAD and D3 (213 atoms): 497 s on 16 vCPUs (AMD EPYC).", "r²SCAN+rVV10 potentials and edges of a bulk crystal in our DFT code, 2 runs (3 to 6 atoms): 4 to 5 s each on 16 vCPUs (AMD EPYC).", "HSE06 band edges of a bulk crystal in our DFT code, 2 runs (3 to 6 atoms): 6 to 7 s each on 16 vCPUs (AMD EPYC).", "r²SCAN+rVV10 relaxation of a slab in our DFT code, 3 runs (105 to 213 atoms): 49 to 1,648 s each on 16 vCPUs (Intel Xeon).", "r²SCAN+rVV10 single point of a slab in our DFT code, 3 runs (105 to 213 atoms): 67 to 414 s each on 16 vCPUs (Intel Xeon).", "HSE06 band edges of Mg₂Si, at listed points and over the zone, in our DFT code (3 atoms): 10 s on 16 vCPUs (Intel Xeon).", "HSE06 band edges of BiOCl, at listed points and over the zone, in our DFT code (6 atoms): 12 s on 16 vCPUs (AMD EPYC).", "HSE06 band edges of BiOCl over the zone, without and with spin–orbit coupling, each started from r²SCAN, in our DFT code (6 atoms): 32 s on 16 vCPUs (Intel Xeon)."]}